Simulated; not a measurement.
{"formula": "Al2TeO6", "space_group": "P4_2/mnm", "property": "lattice thermal conductivity", "of": {"temperature_K": 600}, "method": {"name": "the phonons' Boltzmann equation with three-phonon, four-phonon and isotope scattering, and wave-like tunnelling between branches, on forces from r²SCAN", "program": "The DFT code, phono3py 4.13 and FourPhonon 1.3, with our own scripts for the force constants", "known_error": "In our test of r²SCAN near 300 K on 44 crystals that are bonded in three dimensions, it lay typically 13% above single crystals' measured values and 50% above polycrystals', and one in ten was off by a factor of 2."}, "notes": ["The conductivity is a mean over directions, for the perfect lattice as it is at 0 K, whether or not that survives to this temperature.", "The force constants were fitted to the forces in 66 randomly displaced supercells, with Born charges found by perturbation theory with r²SCAN.", "The strongest bonds set the cubic forces' share, which says little of a loosely held atom.", "The carriers' medians are weighted by the heat that each mode carries, and that of the free path needn't be the product of the other two. These medians follow whichever modes still carry the heat, so more scattering can raise them.", "Branches are counted from the lowest at each wavevector.", "The phonons' mesh has 405 wavevectors, and a listed mode's share of the heat is that of all its equivalent wavevectors together. The modes nearest Γ also stand for the longer waves that the mesh misses, so their shares, and those of the lowest frequencies, depend on the mesh.", "Tunnelling between branches is in the conductivity, and is left out of the shares of the heat and of the medians.", "The crystal is taken as perfectly ordered, and any mixing of its elements on one kind of site, as in a solid solution, would usually lower the conductivity, and greatly if their masses differ widely.", "An element's sites are numbered in the order in which the structure lists them.", "Wavevectors q are in the reciprocal axes of the conventional cell.", "The values leave out spin–orbit coupling.", "The remaining notes are on the crystal's structure and ground state.", "The gap in r²SCAN is typically 20 to 30% too narrow, by our tests."], "values": {"conductivity_W_per_m_K": 14, "conductivity_by_axis_W_per_m_K": {"a": 13, "b": 13, "c": 15}, "isotopically_pure_conductivity_W_per_m_K": 14, "conductivity_in_100_nm_grains_W_per_m_K": 9.5, "conductivity_by_axis_within_one_100_nm_grain_W_per_m_K": {"a": 9.2, "b": 9.2, "c": 10}, "frequency_below_which_heat_is_carried_in_100_nm_grains_cm-1": {"50%": 151, "90%": 401}, "percent_of_heat_by_the_lowest_three_branches_in_100_nm_grains": 57, "lattice_thermal_diffusivity_mm2_per_s": 3.6, "isochoric_heat_capacity_MJ_per_m3_K": 3.82, "heat_carriers": {"median_free_path_nm": 29, "median_speed_km_per_s": 4.4, "median_lifetime_ps": 5.3, "percent_of_heat_capacity_that_carries_half_the_heat": 1.0}, "frequency_below_which_heat_is_carried_cm-1": {"50%": 123, "90%": 372}, "percent_of_heat_by_frequency_cm-1": {"0 to 50": 10, "50 to 100": 29, "100 to 150": 24, "150 to 200": 15, "200 to 250": 5, "250 to 300": 2, "300 to 350": 3, "350 to 400": 4, "400 to 450": 2, "over 450": 5}, "percent_of_heat_by_branch": {"1": 32, "2": 17, "3": 20, "4": 3, "5": 7, "6": 2, "7 to 54": 19}, "modes_that_carry_the_most_heat": [{"branch": 3, "at": "q = (0, 0, 1/5)", "equivalent_wavevectors": 2, "frequency_cm-1": 75, "speed_km_per_s": 9.6, "lifetime_ps": 30, "percent_of_heat": 4.3}, {"branch": 3, "at": "q = (1/9, 0, 1/5)", "equivalent_wavevectors": 8, "frequency_cm-1": 100, "speed_km_per_s": 8.7, "lifetime_ps": 9.2, "percent_of_heat": 4.0}, {"branch": 3, "at": "q = (1/9, 0, 0)", "equivalent_wavevectors": 4, "frequency_cm-1": 65, "speed_km_per_s": 7.7, "lifetime_ps": 19, "percent_of_heat": 3.9}, {"branch": 1, "at": "q = (1/9, 1/9, 0)", "equivalent_wavevectors": 4, "frequency_cm-1": 45, "speed_km_per_s": 3.8, "lifetime_ps": 87, "percent_of_heat": 3.7}, {"branch": 1, "at": "q = (1/9, 0, 0)", "equivalent_wavevectors": 4, "frequency_cm-1": 45, "speed_km_per_s": 5.3, "lifetime_ps": 33, "percent_of_heat": 3.2}, {"branch": 1, "at": "q = (1/9, 1/9, 1/5)", "equivalent_wavevectors": 8, "frequency_cm-1": 61, "speed_km_per_s": 4.4, "lifetime_ps": 26, "percent_of_heat": 2.6}, {"branch": 1, "at": "q = (1/9, 0, 1/5)", "equivalent_wavevectors": 8, "frequency_cm-1": 56, "speed_km_per_s": 4.9, "lifetime_ps": 18, "percent_of_heat": 2.5}, {"branch": 1, "at": "q = (2/9, 1/9, 1/5)", "equivalent_wavevectors": 16, "frequency_cm-1": 91, "speed_km_per_s": 5.0, "lifetime_ps": 9.2, "percent_of_heat": 2.0}], "heat_capacity_weighted_anharmonic_linewidth_percent_of_frequency": 1.5, "cubic_forces_at_classical_thermal_displacements_percent_of_harmonic": 16, "four_phonon_percent_of_heat_carrying_phonons_scattering": 4, "tunnelling_percent_of_conductivity": 5}, "structure": {"cell": {"a": 4.455, "c": 8.724}, "sites": [["Al", "4e", 0, 0, 0.335], ["Te", "2a", 0, 0, 0], ["O", "4f", 0.3066, 0.3066, 0], ["O", "8j", 0.3038, 0.3038, 0.332]], "relaxed_in": "r²SCAN", "starting_structure": "a guess, made by putting other elements into another crystal's structure, and relaxing or resizing it with learned potentials"}, "ground_state": {"method": "r²SCAN", "program": "dft", "energy_above_hull_meV_per_atom": 0, "magnetic_order": "none"}, "notes_on_the_results": {"notes": ["The conductivity would be 4% higher without four-phonon scattering, and unchanged in the relaxation-time approximation.", "Our own correction for the longest sound waves, which phono3py's mesh samples poorly, gives 13% of the conductivity.", "The grains' walls are taken to scatter every phonon. The conductivity in grains includes 0.67 W/(m K) of tunnelling, which was calculated again with the walls' scattering added to the modes' widths. The values by axis within one grain include tunnelling.", "Tunnelling isn't calculated again for the mean values without four-phonon scattering and with one isotope of each element, but is held at 0.67 W/(m K).", "By the fitted force constants, the lowest optical mode at Γ is 155 cm⁻¹, moving the atoms mostly perpendicular to c, with 76% of its kinetic energy on Te, 13% on O and 11% on Al; and the lowest mode of the waves that double the cell, at Z, is 97 cm⁻¹, moving the atoms mostly perpendicular to c, with 54% of its kinetic energy on Te, 28% on O (19% on O2) and 18% on Al. A mode can be low because its atoms are heavy, so these shares needn't show which atom is held most loosely.", "A separate calculation of its harmonic spectrum, by frozen waves, found no imaginary mode at its own wavevectors."]}, "run_times": {"this_property": ["Drawing of randomly displaced supercells: 2 s on 4 vCPUs (AMD EPYC).", "r²SCAN single point, 20 runs: from 12 s to 19 s (both of those: 54 atoms, 2×2×2 k-mesh) on 4 vCPUs (AMD EPYC), summing to 5.0 min.", "r²SCAN single point, 50 runs: from 8 s (72 atoms, 6 k-points) to 18 s (90 atoms, 2×2×2 k-mesh) on 16 vCPUs (AMD EPYC), summing to 11 min.", "r²SCAN DFPT permittivity and Born charges with their ground state (18 atoms, 75 k-points, further k-points of its own for the field's response): 8 s on 16 vCPUs (AMD EPYC).", "phono3py and FourPhonon, phonon Boltzmann transport with three-phonon scattering and randomly sampled four-phonon processes, after a fit of force constants to given forces (18 atoms, 405 three-phonon q-points): 2.5 min on 16 vCPUs (AMD EPYC).", "Together these used 3.9 vCPU-hours."]}}